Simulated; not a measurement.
{"formula": "Li4Ra3As4", "space_group": "Immm", "property": "Bader charges", "method": {"name": "r²SCAN+rVV10, with Bader's analysis of the density", "program": "our DFT code", "known_error": "In our tests on over 100 crystals, our DFT code's and VASP's mean charges of an element differed by 0.01 e in the median, and by about 0.3 e at most, in perchlorates, where our DFT code's match a calculation with all the electrons."}, "notes": ["Sites are numbered by element in the order of the structure's list, and are given only where an element's atoms differ by 0.05 e or more.", "A Bader charge is not an oxidation state: in a salt it's usually smaller, and in an alloy it also counts how the atoms share the space.", "Our own script averages the atoms' charges, and gives any maximum of the density on a bond between two like atoms of a non-metal or metalloid to those atoms.", "The values leave out spin–orbit coupling.", "The remaining notes are on the crystal's structure and ground state.", "Nearly all the compounds of Ra from which the hull is built are copies of like elements' compounds, so a missing competing phase is likelier than usual."], "caution": "The crystal's structure or ground state is in some doubt; see the notes after the results.", "structure": {"cell": {"a": 4.808, "b": 7.289, "c": 16.117}, "sites": [["Li", "8l", 0, 0.306, 0.3206], ["Ra", "2a", 0, 0, 0], ["Ra", "4j", 0.5, 0, 0.3689], ["As", "4h", 0, 0.1714, 0.5], ["As", "4i", 0, 0, 0.2129]], "relaxed_in": "r²SCAN+rVV10", "starting_structure": "a guess, made by putting other elements into another crystal's structure, with its cell estimated from like compounds, by learned potentials and a fit to DFT's volumes"}, "values": {"mean_charges_e": {"Li": 0.87, "Ra": 1.27, "As": -1.82}, "charges_of_unlike_sites_e": {"Ra1": 1.32, "Ra2": 1.24, "As1": -1.39, "As2": -2.25}, "mean_basin_volumes_Å3": {"Li": 4.2, "Ra": 31.4, "As": 42.8}}, "ground_state": {"method": "r²SCAN+rVV10", "program": "our DFT code", "energy_above_hull_meV_per_atom": 11, "magnetic_order": "none"}, "notes_on_the_results": {"notes": ["The remaining notes are on the crystal's structure and ground state.", "In r²SCAN+rVV10, a gap as narrow as this crystal's is often half the real one, or less."]}, "run_times": {"this_property": ["Our DFT code, r²SCAN+rVV10 single point with Bader charges (11 atoms, 135 k-points): 53 s on 4 vCPUs (Intel Xeon)."]}}